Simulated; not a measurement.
{"series": "The ideal strength of 2H crystals in tension along [1 0 -1 0]", "what_changes": "the crystal", "about": "These values are gathered from the members' own records, and the series may have further members that aren't given here. A pair of members is compared in the methods that have both. The methods disagree on it if two put it in opposite orders, each by more than any stated margin, and it's otherwise too close to tell if one is within that margin. Signs are counted likewise. A percentage is null where the mean size is within the margin. Agreement between methods doesn't show that they're right.", "quantities": [{"quantity": "the peak stress, in GPa", "methods_and_checks": ["The ideal strength is the first peak of the true stress against the engineering strain, along a path that keeps the cell's periodicity and the symmetry that the load leaves. It is an upper bound for a crystal with no defects, and real ones usually fail far below it. Each functional followed its own path in VASP 6.6.1 (a patched build), but any value of HSE06's is an estimate from a single point. On the cases calculated so far, the main method missed its check against published measurements, most of them taken from abstracts or at second hand: the limit in tension should be at least the strength of the best whiskers, nanowires and sheets, and was 2.4 times that at the median of 31 axes. But it was over 10% below in 5, mostly fcc metals along [1 1 0], whose measurements are themselves doubtful. Over all, the order was right in 84% of the pairs whose measurements differ by over 30%. "], "members": [{"member": "2H-MoS2", "r2SCAN+rVV10": 26.0, "rev-vdW-DF2": 25.4, "optB88-vdW": 24.1, "HSE06": 26.5}, {"member": "2H-WS2", "r2SCAN+rVV10": 29.0, "rev-vdW-DF2": 28.0, "optB88-vdW": 26.5, "HSE06": 29.5}, {"member": "2H-WSe2", "r2SCAN+rVV10": 24.2, "rev-vdW-DF2": 22.8, "optB88-vdW": 21.7, "HSE06": 24.5}], "agreement": {"margin": 0.2, "all methods": {"on_each_member's_sign": {"agree": 3, "disagree": 0}, "on_each_pair's_order": {"agree": 3, "disagree": 0}}, "rev-vdW-DF2 against r2SCAN+rVV10": {"on_each_member's_sign": {"agree": 3, "disagree": 0}, "on_each_pair's_order": {"agree": 3, "disagree": 0}, "mean_difference": -1.0, "mean_absolute_difference_as_percent_of_the_mean_size": 3.8, "mean_absolute_difference_in_changes_between_members_as_percent_of_their_mean_size": 16.7}, "optB88-vdW against r2SCAN+rVV10": {"on_each_member's_sign": {"agree": 3, "disagree": 0}, "on_each_pair's_order": {"agree": 3, "disagree": 0}, "mean_difference": -2.3, "mean_absolute_difference_as_percent_of_the_mean_size": 8.7, "mean_absolute_difference_in_changes_between_members_as_percent_of_their_mean_size": 12.5}, "HSE06 against r2SCAN+rVV10": {"on_each_member's_sign": {"agree": 3, "disagree": 0}, "on_each_pair's_order": {"agree": 3, "disagree": 0}, "mean_difference": 0.433, "mean_absolute_difference_as_percent_of_the_mean_size": 1.6, "mean_absolute_difference_in_changes_between_members_as_percent_of_their_mean_size": 4.2}}}, {"quantity": "the strain at the peak, in per cent", "methods_and_checks": ["The ideal strength is the first peak of the true stress against the engineering strain, along a path that keeps the cell's periodicity and the symmetry that the load leaves. It is an upper bound for a crystal with no defects, and real ones usually fail far below it. Each functional followed its own path in VASP 6.6.1 (a patched build), but any value of HSE06's is an estimate from a single point. On the cases calculated so far, the main method missed its check against published measurements, most of them taken from abstracts or at second hand: the limit in tension should be at least the strength of the best whiskers, nanowires and sheets, and was 2.4 times that at the median of 31 axes. But it was over 10% below in 5, mostly fcc metals along [1 1 0], whose measurements are themselves doubtful. Over all, the order was right in 84% of the pairs whose measurements differ by over 30%. "], "members": [{"member": "2H-MoS2", "r2SCAN+rVV10": 25.0, "rev-vdW-DF2": 27.5, "optB88-vdW": 25.0}, {"member": "2H-WS2", "r2SCAN+rVV10": 25.0, "rev-vdW-DF2": 27.5, "optB88-vdW": 25.0}, {"member": "2H-WSe2", "r2SCAN+rVV10": 27.5, "rev-vdW-DF2": 27.5, "optB88-vdW": 27.5}], "agreement": {"margin": 2.0, "all methods": {"on_each_member's_sign": {"agree": 3, "disagree": 0}, "on_each_pair's_order": {"agree": 0, "disagree": 0, "too_close_to_tell": 3}}, "rev-vdW-DF2 against r2SCAN+rVV10": {"on_each_member's_sign": {"agree": 3, "disagree": 0}, "on_each_pair's_order": {"agree": 0, "disagree": 0, "too_close_to_tell": 3}, "mean_difference": 1.67, "mean_absolute_difference_as_percent_of_the_mean_size": 6.5, "mean_absolute_difference_in_changes_between_members_as_percent_of_their_mean_size": null}, "optB88-vdW against r2SCAN+rVV10": {"on_each_member's_sign": {"agree": 3, "disagree": 0}, "on_each_pair's_order": {"agree": 2, "disagree": 0, "too_close_to_tell": 1}, "mean_difference": 0.0, "mean_absolute_difference_as_percent_of_the_mean_size": 0.0, "mean_absolute_difference_in_changes_between_members_as_percent_of_their_mean_size": null}}}]}